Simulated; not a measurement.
{"step": "Al(C2H5)F* → Al(C2H5)* + F*", "face": "RuAl(110)", "method": "r²SCAN+rVV10 single points in two plane-wave PAW programs, our DFT code and VASP 6.6.1 (at 600 eV, mostly on its GW or hard potentials, with real-space projectors and from a rough start in RPBE), on a saddle and the minima on its two sides, as rev-vdW-DF2 made them from a learned potential's path. They share the slab of 64 atoms, the k-mesh and the smearing. Both values are without spin, so that they can be compared. rev-vdW-DF2 found no moment at the saddle, though r²SCAN may have a lower, magnetic state. The minima needn't be the lowest states of the reactants and products, and a star marks what is adsorbed. This tests the programs, and says nothing of the functional's own error.", "bonded": {"before": "Al to 2 Al and 2 Ru; F to 1 Al", "top": "Al to 2 Al and 2 Ru; F to 1 Al", "after": "Al to 2 Al and 2 Ru; F to 1 Al"}, "top_above_the_minimum_before_it_eV": {"our DFT code": 0.341, "VASP": 0.341, "difference": "0.000 eV, 0.0% of their mean size"}, "top_above_the_minimum_after_it_eV": {"our DFT code": 0.032, "VASP": 0.032, "difference": "0.000 eV, of values near zero"}, "run_times": ["r²SCAN+rVV10 single point on a slab in our DFT code, with a search for lower electronic states, 3 runs (73 atoms): 150 to 407 s each on 16 vCPUs (Intel Xeon)."]}